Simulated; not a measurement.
{"material": "Pm-3m PrMg(110) on P2₁/m PbTi₃O₇(100)", "family": "metals on semiconductors and insulators", "design": {"substrate": "PbTi3O7", "film": "PrMg", "fit": 1}, "method": "Our DFT code. r²SCAN+rVV10 with PAW at 480 eV and a dipole correction, on two stoichiometric slabs that meet at one interface, in vacuum. A metal's slab is about 12 Å thick, and another's about 18 to 22 Å, or less in the densest crystals. The learned potential PET-MAD, with D3, thins the strained film, relaxes each slab's far face, and searches the placings of a few stored endings. It moves a magnetic metal, and some other magnets, only as a whole, and those thin as a usual metal does. For up to three pairs of endings, DFT then relaxes up to 6 Å on each side of the interface, with the rest of the film rigid, and the same atoms of each slab alone. The values are those of the pair with the highest work of separation less the cost of its two cuts, which is the potential's less what the bare slabs gain in DFT. Band edges are the unstrained bulk crystals' in HSE06, plus spin–orbit shifts from r²SCAN in VASP where an element is as heavy as Cu (in a magnet, only with Se, Br, Te or I). They are lined up by the atoms' potentials in each slab's middle, and followed to the interface along any field there. Where a metal's carriers enter r²SCAN's own bands, they are read just behind the relaxed atoms. The crystals were relaxed once beforehand in VASP's r²SCAN+rVV10, and PET-MAD ranked their faces.", "check_against_measurements": {"summary": "The barriers were compared with published measurements on 249 pairs, whatever face was measured and with a pair's two barriers related by its measured gap, and were 0.45 eV off for electrons and 0.53 for holes (root mean square), with the largest misses on wide gaps. Their differences between two substrates under one metal beat predicting none, though for electrons only narrowly without the gaps of over 5 eV, but those between two metals on one substrate didn't: they were 0.44 eV off against 0.38, though 70% of those measured at 0.2 eV or more had the right sign. The works were compared with those of 62 pairs, mostly from liquid drops on ceramics or glass and then raised by 28% (the median by which the solid metals' calculated surface energies exceed their liquids' measured surface tensions), and were 0.76 J/m² too high on average, most of all on nitrides, SiC and diamond, and their differences were worse than predicting none (1.04 against 0.54 J/m²). The dipole is unchecked. Where two metals' barriers were calculated to differ by 0.65 eV or more, the measured difference was typically a third of that, so a ranking of metals is the calculation's, and may not hold in real contacts. The 25 electron barriers that were calculated at 0.6 eV or less, with 1.5 eV or more for holes, were 0.5 eV too low on average. About a fifth of the library was added after this comparison: most of its magnets, ordered alloys and semimetals, every crystal of over 24 atoms, and those with Pr, Nd or a noble gas. Eleven electron barriers with those metals, seven of them Cr's, were then 0.77 eV off, or 0.43 without Cr on BN, which was 2.2 eV too low. Three more were stopped unfinished.", "properties": {"electron barrier": {"bar": "missed, with an error in a change of substrate of 0.63 eV, against a bar of 0.40 and 1.31 for predicting no change", "least_change_taken_as_resolved": "0.65 eV"}, "hole barrier": {"bar": "missed, with an error in a change of substrate of 0.80 eV, against a bar of 0.40 and 1.71 for predicting no change", "least_change_taken_as_resolved": "0.8 eV"}}, "failed": {"a barrier's change between two metals on one substrate": "an error of 0.44 eV, against a bar of 0.40 and 0.38 for predicting no change", "work of separation": "an error in a change of 1.04 J/m², against a bar of 0.45 and 0.54 for predicting no change"}}, "known_limit": "Against measurements of liquid metals on crystals with a gap, this method's works of separation did worse than predicting no change. They are those of ideal, clean faces, and can be many times the measured ones, above all on diamond, SiC and nitrides.", "no_result": "In the learned potential PET-MAD the two crystals' atoms mix at once, so the search found no abrupt interface.", "run_times": ["HSE06 band edges of a bulk crystal in our DFT code (22 atoms): 10 s on 60 vCPUs (AMD EPYC).", "r²SCAN+rVV10 potentials and edges of a bulk crystal in our DFT code (22 atoms): 18 s on 16 vCPUs (AMD EPYC)."]}